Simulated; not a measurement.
{"reaction": "RuOF4 + Al(CH3)2Cl → RuOClF3 + Al(CH3)2F", "what": "Exchange of ligands in the gas: F on Ru changes places with Cl on the Al of Al(CH3)2Cl.", "about": "One reaction of two uncharged molecules in the gas. The first is a precursor for atomic layer or chemical vapour deposition, a fragment of one or the product of its earlier exchanges, and the other a co-reactant, etchant, by-product or radical that it may meet. Such reactions run where doses overlap, and are only analogues of those on a surface. The reaction was listed by rule, so the same pair may react faster in another way, and its molecules may never have been made. Each is taken as a monomer, though some, such as BH3 and many of Al's, dimerise. Formulas show which atoms are joined, and no multiple bonds.", "method": {"program": "PySCF 2.15.1, in Gaussian basis sets with density fitting. Elements beyond Kr have scalar-relativistic core potentials, and lighter ones no relativity.", "search": "The learned potential OrbMol-v2 searched each molecule's shapes, conformers and spins. It sought the path from random guesses with the bonds half made, and by drawing the free molecules together, and followed each saddle down on both sides. Isomers of one complex are taken to interconvert freely.", "structures": "The lowest few forms of each molecule and the lowest path's saddles were relaxed in ωB97X-D3(BJ), in def2-TZVP with def2-SVP on C and H. So were that path's intermediates, and the reactants' complex and the deepest one where the potential binds them by over 34 kJ/mol, in one whole spin. That functional also gave the harmonic vibrations (by finite differences), the dipoles, the Mayer bond orders and the Hirshfeld charges, whose free atoms are spherical, spin-restricted Hartree–Fock ones.", "energies": "Single points on those structures in def2-TZVPD, with no counterpoise correction. ωB97M-V is the main method, and each molecule has the spin that is lowest in it. Open shells are unrestricted, and so is a singlet saddle, pair's complex or molecule with a partly filled d shell, where ωB97X-D3(BJ) finds that lower. Those states were tested for stability only in that functional, from which the others start. The d⁰ molecules of Cr, Ru and Os were tested too, unless a doubt says otherwise, but are taken as open shells only where all four functionals prefer that by 8 kJ/mol or more, since exact exchange favours it. Other singlet molecules are restricted and untested. r²SCAN has no exact exchange, and usually puts barriers too low. Spin–orbit coupling is left out, but for the levels of free O, OH and halogen atoms, which are from separate first-order PBE0 runs in our DFT code.", "CCSD(T)": "On restricted Hartree–Fock orbitals with a frozen core, in def2-TZVPP, plus MP2's change on going to def2-QZVPP. It isn't extrapolated to a complete basis. Transition metals' outer s and p shells, and the d shells of Ga to Br and In to I, are correlated in these valence bases with no counterpoise correction, which overbinds their saddles and complexes (by up to 26 kJ/mol, or 39%, in a few tests in MP2).", "thermal_terms": "Ideal gases at 1 bar, of rigid rotors with unscaled harmonic vibrations, each in one conformer. The entropy of modes under about 100 cm⁻¹ is damped by Grimme's formula. All the methods share these terms.", "rates": "Transition-state theory from the free reactants over each saddle, with Eckart's tunnelling. That is in series with their meeting, as hard spheres 5 Å across, and with the products' parting, by detailed balance with such a meeting (or for a single product, with its falling apart at kT/h). They're forward rates, in the limit of high pressure, with any complex in a steady state. An error of 10 kJ/mol changes one eightfold at 300 °C. The shared entropies' error can be tenfold too, and isn't in the spread."}, "known_errors": ["Against measurements on small molecules, ωB97M-V missed three of our five marks. Its reaction enthalpies are off by 7 kJ/mol on average (8%) in 27 cases with no transition metal, which passed, and by 20 (24%) in 14 with one, which missed. Its 16 rates of abstraction are off threefold on average, which passed. Its 12 other rates are off twentyfold, and their changes between like cases by 106%, which missed. The worst are its only two of transition metals: Ti(NMe2)4 with NH3 is ten million times too slow, for no known reason, and Fe(CO)4 with H2, which changes spin, 20,000 times too fast. Its 20 activation energies are off by 7 kJ/mol (42%), which missed. In that order CCSD(T), which lacks that Ti case, is off by 6%, 16%, elevenfold, eightfold and 21%. Four more cases have no calculated rate. Nearly all the rates are of silanes and germanes, and none is of Mo, W, Ru, Rh or Ir, nor of an exchange between centres, a silylation, an addition to an oxo or a transfer of O.", "In 47 random cases with a rate, most of them small, a separate search from other random starts gave one over ten times higher in 1 (2%), by 300,000 times, and over ten times lower in 2.", "DFT refines only the potential's lowest saddle for a stage, unless that fails. "], "molecules": {"RuOF4": {"spin": "singlet", "other_spins_over_it_kJ_mol": {"triplet": {"ωB97M-V": 39.7, "PW6B95-D3(BJ)": 29.9, "PBE0-D3(BJ)": 22.1, "r²SCAN-D4": 12.0}}, "reacting_bonds": ["Ru–F 1.83 Å, order 0.83"], "charges_e": ["Ru +1.00"], "dipole_D": 2.36, "symmetry_number": 4}, "Al(CH3)2Cl": {"spin": "singlet", "reacting_bonds": ["Al–Cl 2.11 Å, order 1.14"], "charges_e": ["Al +0.58"], "dipole_D": 2.18, "symmetry_number": 2}, "RuOClF3": {"spin": "singlet", "reacting_bonds": ["Ru–Cl 2.20 Å, order 1.06"], "charges_e": ["Ru +0.91"], "dipole_D": 2.18, "symmetry_number": 1}, "Al(CH3)2F": {"spin": "singlet", "reacting_bonds": ["Al–F 1.67 Å, order 1.06"], "charges_e": ["Al +0.65"], "dipole_D": 1.97, "symmetry_number": 2}}, "reaction_enthalpy_at_298_K_kJ_mol": {"ωB97M-V": -59.9, "PW6B95-D3(BJ)": -66.5, "PBE0-D3(BJ)": -61.4, "r²SCAN-D4": -57.7, "CCSD(T)": -71.1, "range": "13.4 kJ/mol, 21% of their mean size", "signs": "agree"}, "of_which_zero_point_kJ_mol": -0.6, "reaction_entropy_at_298_K_J_mol_K": 13.3, "ωB97M-V_reaction_free_energy_at_1_bar_kJ_mol": {"100 °C": -64.8, "200 °C": -66.1, "300 °C": -67.5, "400 °C": -68.8}, "paths": [{"whole_spin": "singlet", "tries": 128, "path": "The lowest found. A lower one may exist.", "stages": [{"imaginary_mode_cm-1": "38i", "enthalpy_over_the_free_reactants_at_298_K_kJ_mol": {"ωB97M-V": -38.4, "PW6B95-D3(BJ)": -43.5, "PBE0-D3(BJ)": -39.8, "r²SCAN-D4": -54.7, "CCSD(T)": -43.0, "range": "16.3 kJ/mol, 37% of their mean size", "signs": "agree"}, "of_which_zero_point_kJ_mol": 3.2, "entropy_at_298_K_J_mol_K": -171.8, "parting": ["Ru–F 1.89 Å, order 0.60", "Al–Cl 2.14 Å, order 1.06"], "forming": ["Ru–Cl 4.13 Å, order 0.02", "Al–F 2.05 Å, order 0.24"], "charge_on_the_first_reactants_atoms_e": 0.27, "structure_Å": "Ru 0.00 0.00 0.00; F -0.48 0.34 -1.80; F -1.78 -0.19 0.28; F 0.14 -1.17 1.40; F 1.23 -1.09 -0.77; O 0.58 1.37 0.52; Al -2.24 0.58 -2.82; C -1.43 0.98 -4.54; H -2.22 1.08 -5.32; H -0.75 0.18 -4.87; H -0.87 1.93 -4.53; C -3.08 1.94 -1.70; H -3.87 2.48 -2.27; H -2.36 2.72 -1.38; H -3.56 1.53 -0.80; Cl -2.92 -1.43 -2.55"}, {"saddle_between": "an intermediate with both the old and the new bonds and the products' complex, by descents in DFT", "imaginary_mode_cm-1": "123i", "enthalpy_over_the_free_reactants_at_298_K_kJ_mol": {"ωB97M-V": -84.8, "PW6B95-D3(BJ)": -90.3, "PBE0-D3(BJ)": -76.3, "r²SCAN-D4": -89.3, "CCSD(T)": -96.4, "range": "20.1 kJ/mol, 23% of their mean size", "signs": "agree"}, "of_which_zero_point_kJ_mol": 4.1, "entropy_at_298_K_J_mol_K": -186.4, "parting": ["Ru–F 2.15 Å, order 0.36", "Al–Cl 2.87 Å, order 0.17"], "forming": ["Ru–Cl 2.29 Å, order 0.97", "Al–F 1.78 Å, order 0.64"], "charge_on_the_first_reactants_atoms_e": -0.06, "structure_Å": "Ru 0.00 0.00 0.00; F 2.01 0.04 0.76; F 0.25 -1.50 1.13; F -1.75 -0.17 -0.47; F 0.31 -1.28 -1.31; O 0.52 1.35 -0.66; Al 1.89 -0.36 2.48; C 2.28 1.22 3.55; H 1.66 1.23 4.46; H 2.09 2.16 3.01; H 3.33 1.21 3.87; C 2.29 -2.16 3.05; H 3.17 -2.19 3.72; H 1.44 -2.59 3.61; H 2.48 -2.84 2.20; Cl -0.65 0.86 2.01"}], "lowest_complexes_found": [{"what": "the products' complex", "enthalpy_over_the_free_reactants_at_298_K_kJ_mol": {"ωB97M-V": -161.0, "PW6B95-D3(BJ)": -165.6, "PBE0-D3(BJ)": -152.0, "r²SCAN-D4": -168.0, "range": "16.0 kJ/mol, 10% of their mean size", "signs": "agree"}, "entropy_at_298_K_J_mol_K": -179.7, "parting": ["Ru–F 2.09 Å, order 0.41", "Al–Cl 4.73 Å, order 0.00"], "forming": ["Ru–Cl 2.18 Å, order 1.15", "Al–F 1.82 Å, order 0.55"], "other_bonds_between_the_two": ["F–Al 1.85 Å, order 0.50", "O–Cl 3.03 Å, order 0.15"], "charge_on_the_first_reactants_atoms_e": -0.05}, {"what": "an intermediate with both the old and the new bonds", "enthalpy_over_the_free_reactants_at_298_K_kJ_mol": {"ωB97M-V": -118.8, "PW6B95-D3(BJ)": -119.2, "PBE0-D3(BJ)": -110.6, "r²SCAN-D4": -120.8, "range": "10.2 kJ/mol, 9% of their mean size", "signs": "agree"}, "entropy_at_298_K_J_mol_K": -173.7, "parting": ["Ru–F 2.17 Å, order 0.35", "Al–Cl 2.43 Å, order 0.39"], "forming": ["Ru–Cl 2.34 Å, order 0.81", "Al–F 1.76 Å, order 0.66"], "charge_on_the_first_reactants_atoms_e": -0.07}]}], "rates": {"°C": [100, 200, 300, 400], "log10_rate_constant_cm3_per_molecule_and_s": {"ωB97M-V": [-10.2, -11.1, -11.7, -12.1], "PW6B95-D3(BJ)": [-9.8, -10.6, -11.2, -11.7], "PBE0-D3(BJ)": [-10.1, -10.9, -11.6, -12.0], "r²SCAN-D4": [-9.6, -9.7, -10.3, -10.9], "CCSD(T)": [-9.8, -10.6, -11.3, -11.8], "range": [0.6, 1.4, 1.4, 1.2]}, "ωB97M-V_log10_chance_per_collision": [-0.6, -1.6, -2.2, -2.7], "ωB97M-V_limited_at_300_°C_by": "a saddle", "ωB97M-V_tunnelling_factor_at_the_highest_saddle": [1.0, 1.0, 1.0, 1.0]}, "doubts": ["Some of these results are doubtful; see the notes after them."], "notes_on_the_results": {"doubts": ["Its highest saddle lies below the free reactants in electronic energy, where transition-state theory overstates the rate. No barrier was sought on the way into the complex before it."]}, "run_times": ["search over shapes, conformers and spins, with the learned potential OrbMol-v2, 4 runs (6 to 10 atoms): 19 to 30 s each on 4 vCPUs (AMD EPYC).", "ωB97X-D3(BJ) relaxations and vibrations, and single points in four functionals, in PySCF, 2 runs (6 atoms): 3,253 to 6,609 s each on 16 vCPUs (AMD EPYC).", "ωB97X-D3(BJ) relaxations and vibrations, and single points in four functionals, in PySCF, 2 runs (10 atoms): 127 to 141 s each on 4 vCPUs (AMD EPYC).", "search for a reaction's path, with the learned potential OrbMol-v2, 2 runs (16 atoms): 305 to 465 s each on 16 vCPUs (AMD EPYC, Intel Xeon).", "ωB97X-D3(BJ) saddle search and vibrations, and single points in four functionals, in PySCF, 2 runs (16 atoms): 1,122 to 4,588 s each on 16 vCPUs (AMD EPYC, Intel Xeon).", "ωB97X-D3(BJ) relaxation of a complex, its vibrations, and single points in four functionals, in PySCF, 2 runs (16 atoms): 1,786 to 2,338 s each on 16 vCPUs (Intel Xeon).", "CCSD(T) in a triple-zeta basis, and MP2 in that and a quadruple-zeta one, in PySCF, 2 runs (16 atoms): 5,809 to 10,372 s each on 32 vCPUs (AMD EPYC).", "CCSD(T) in a triple-zeta basis, and MP2 in that and a quadruple-zeta one, in PySCF, 4 runs (6 to 10 atoms): 167 to 816 s each on 8 vCPUs (AMD EPYC, Intel Xeon)."]}